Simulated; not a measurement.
{"material": "I-42d CdSiAs₂(101) on P4₂/mnm TiO₂(110)", "family": "junctions of semiconductors and insulators", "design": {"substrate": "TiO2", "film": "CdSiAs2", "fit": 1}, "method": "One abrupt interface between two stoichiometric slabs in vacuum, at 0 K, with the film strained to the substrate. Indices are on the axes of each space group's standard setting. Each crystal was relaxed beforehand in r²SCAN+rVV10 in VASP. The learned potential PET-MAD ranked its faces and endings, and with D3 chose the arrangement, and but for magnetic metals and some other magnets set the film's thinning and inner displacements and each slab's far face, which DFT holds as they are. r²SCAN+rVV10 in our DFT code (PAW, 480 eV, dipole correction) relaxed up to 6 Å on each side of the interface, and the same atoms of each slab alone, for up to three pairs of endings. The values are those of the pair with the highest work of separation less the cost of its two cuts, which is the potential's less what the bare slabs gain in DFT. Band edges are those of the unstrained bulk crystals in HSE06, plus any spin–orbit shift from r²SCAN in VASP, lined up by the atoms' potentials in each slab's middle, and followed to the interface along any field there.", "check_against_measurements": {"summary": "The valence offsets were compared with published measurements on 103 pairs, whatever face was measured, and the conduction offsets on 40, many of them derived from measured gaps. They were 0.91 and 0.93 eV off (root mean square). Half of the valence offsets were within 0.38 eV, but 19 missed by over 1 eV, and the worst by 3.9 eV. Sorted afterwards, those with a face that is said to be made neutral by a partly filled plane, or with a warning of a field, did no better than predicting no change, and those with a gap of over 6 eV were about 1.2 eV off. The work and the dipole are unchecked. About a fifth of the library was added after this comparison: most of its magnets, ordered alloys and semimetals, every crystal of over 24 atoms, and those with Pr, Nd or a noble gas.", "properties": {"valence offset": {"bar": "missed, with a mean error in a change of 0.92 eV, against a bar of 0.35 and 1.76 for predicting no change", "least_change_taken_as_resolved": "0.95 eV"}, "conduction offset": {"bar": "missed, with a mean error in a change of 0.70 eV, against a bar of 0.35 and 1.42 for predicting no change", "least_change_taken_as_resolved": "0.95 eV"}}}, "known_limit": "Our DFT code often warns that a k-mesh, which is shifted off Γ, lacks the crystal's symmetry. For 107 bulk crystals with that warning, the HSE06 gaps were within 0.1 eV of VASP's. Its effect on the slabs is untested.", "warnings": ["Nothing tests how far the two crystals would react in time, or whether this interface could be grown. Other faces, endings or oxygen contents can give very different values."], "caution": "Some of these results are doubtful; see the notes after them.", "substrate": {"formula": "TiO2", "space_group": "P4_2/mnm", "lattice_lengths_A": [4.587, 4.587, 2.957], "face": "(110)", "cells_in_the_ending": 1, "outer_planes_before_relaxing": "O, Ti₂O₂ at 1.3 Å, O at 2.5 Å", "on_the_relaxed_bare_face": "each element's outermost atom lies at a depth of 0.0 Å for O and 1.1 Å for Ti", "hse06_gap_eV": 3.37, "r2scan_rvv10_gap_without_spin_orbit_coupling_eV": 2.21, "spin_orbit_coupling_included": false, "bare_ionisation_energy_eV": 8.06, "bare_electron_affinity_eV": 4.69}, "film": {"formula": "CdSiAs2", "space_group": "I-42d", "lattice_lengths_A": [5.9, 5.9, 10.918], "face": "(101)", "cells_in_the_ending": 2, "outer_planes_before_relaxing": "Cd, As at 0.6 Å, Cd at 1.3 Å, As₂ at 2.2 Å", "on_the_relaxed_bare_face": "each element's outermost atom lies at a depth of 0.0 Å for As, 0.4 Å for Cd and 2.1 Å for Si", "note": "The lattice lengths are the unstrained crystal's, and the bare levels the strained film's.", "hse06_gap_eV": 1.45, "r2scan_rvv10_gap_without_spin_orbit_coupling_eV": 1.13, "spin_orbit_coupling_included": true, "bare_ionisation_energy_eV": 5.19, "bare_electron_affinity_eV": 3.74}, "fit": "2 cells of CdSiAs₂(101) on 4 of TiO₂(110), with [010] along [001], in 76.7 Å² and 224 atoms; the film is strained by +4.5% and +0.2% in the plane and −1.3% along its normal", "values": {"valence_offset_eV": 2.62, "conduction_offset_eV": 0.7, "work_of_separation_J_per_m2": 0.45, "shortest_distance_across_A": 2.34, "interface_dipole_eV": -0.26, "alignment": "staggered (type II), with the lower conduction edge in TiO₂ and the higher valence edge in CdSiAs₂"}, "standard_errors": {}, "definitions": {"valence_offset_eV": "The film's valence edge less the substrate's.", "conduction_offset_eV": "The film's conduction edge less the substrate's.", "work_of_separation_J_per_m2": "The energy to part the interface into two relaxed slabs, with the film still strained.", "shortest_distance_across_A": "The shortest distance between an atom of the substrate and one of the film.", "interface_dipole_eV": "How far joining raises the film's levels against the substrate's, from where a common vacuum level puts them."}, "search": ["the learned potential PET-MAD, with D3's dispersion, relaxed 32 placings, and has a work of separation of 0.60 J/m² for this one", "TiO₂ ends, before relaxing and in one cell of its face, in O, Ti₂O₂ at 1.3 Å, O at 2.5 Å", "CdSiAs₂(101) is made neutral by a partly filled outer plane, and ends, before relaxing and in 2 cells of its face, in Cd, As at 0.6 Å, Cd at 1.3 Å, As₂ at 2.2 Å"], "other_endings": [], "bonding": "shortest distance across 2.34 Å (Cd–O, the film's atom first); contacts within 1.17 times their covalent radii and 0.7 Å of both atoms' shortest: Cd–O 2.6 per nm² at 2.34–2.38 Å, As–Ti 1.3 per nm² at 2.79 Å", "structure": {"cell_A": [[5.915, 0.0, 0.0], [0.0, 12.975, 0.0], [0.0, 0.0, 60.48]], "symbols": "O Ti Ti O O O O Ti Ti O O O O Ti Ti O O O O Ti Ti O O O O Ti Ti O O O O Ti Ti O O O O Ti Ti O O O O Ti Ti O O O O Ti Ti O O O O Ti Ti O O O O Ti Ti O O O O Ti Ti O O O O Ti Ti O O O O Ti Ti O O O O Ti Ti O O O O Ti Ti O O O O Ti Ti O O O O Ti Ti O O O O Ti Ti O O O O Ti Ti O O O O Ti Ti O O O O Ti Ti O O O O Ti Ti O O O O Ti Ti O O O Cd As Cd As As Si Si As As Si Si As As Cd Cd As As Cd Cd As As Si Si As As Si Si As As Cd Cd As As Cd Cd As As Si Si As As Si Si As As Cd Cd As As Cd Cd As As Si Si As As Si Si As As Cd Cd As As Cd Cd As As Si Si As As Si Si As As Cd As Cd", "substrate_atoms": 144, "positions_from_the_learned_potential_A": [[0.01, 12.97, 7.31], [0.0, 3.24, 8.77], [1.5, 0.0, 8.37], [1.48, 2.03, 8.44], [1.48, 4.46, 8.45], [0.0, 0.0, 9.85], [0.0, 3.24, 10.56], [0.01, 12.97, 11.7], [1.48, 3.24, 11.92], [1.48, 5.19, 11.81], [1.48, 1.3, 11.81], [0.0, 3.24, 13.1], [0.0, 0.0, 13.8], [0.0, 3.24, 15.07], [1.48, 0.0, 15.07], [1.48, 1.97, 15.07], [1.48, 4.51, 15.07], [0.0, 0.0, 16.34], [0.0, 3.24, 17.05], [0.0, 0.0, 18.32], [1.48, 3.24, 18.32], [1.48, 5.22, 18.32], [1.48, 1.27, 18.32], [0.0, 3.24, 19.59], [0.0, 0.0, 20.29], [5.91, 3.31, 21.65], [1.49, 0.09, 21.47], [1.48, 1.97, 21.57], [1.48, 4.55, 21.57], [0.01, 12.97, 22.78], [0.01, 3.29, 23.54], [5.89, 0.02, 24.56], [1.44, 3.23, 25.01], [1.47, 5.27, 24.99], [1.46, 1.23, 24.91], [5.88, 3.19, 26.11], [0.01, 6.48, 7.31], [0.0, 9.73, 8.77], [1.5, 6.49, 8.37], [1.48, 8.51, 8.44], [1.48, 10.95, 8.45], [0.0, 6.49, 9.85], [0.0, 9.73, 10.56], [0.01, 6.49, 11.7], [1.48, 9.73, 11.92], [1.48, 11.67, 11.81], [1.48, 7.79, 11.81], [0.0, 9.73, 13.1], [0.0, 6.49, 13.8], [0.0, 9.73, 15.07], [1.48, 6.49, 15.07], [1.48, 8.46, 15.07], [1.48, 11.0, 15.07], [0.0, 6.49, 16.34], [0.0, 9.73, 17.05], [0.0, 6.49, 18.32], [1.48, 9.73, 18.32], [1.48, 11.71, 18.32], [1.48, 7.76, 18.32], [0.0, 9.73, 19.59], [0.0, 6.49, 20.29], [5.9, 9.79, 21.64], [1.48, 6.57, 21.45], [1.48, 8.44, 21.55], [1.48, 11.02, 21.57], [5.91, 6.49, 22.83], [0.01, 9.69, 23.52], [5.91, 6.47, 24.62], [1.45, 9.73, 24.97], [1.45, 11.75, 24.95], [1.47, 7.7, 24.98], [5.87, 9.77, 26.06], [2.97, 12.97, 7.31], [2.96, 3.24, 8.77], [4.45, 0.0, 8.37], [4.44, 2.03, 8.44], [4.44, 4.46, 8.45], [2.96, 0.0, 9.85], [2.96, 3.24, 10.56], [2.97, 12.97, 11.7], [4.44, 3.24, 11.92], [4.44, 5.19, 11.81], [4.44, 1.3, 11.81], [2.96, 3.24, 13.1], [2.96, 0.0, 13.8], [2.96, 3.24, 15.07], [4.44, 0.0, 15.07], [4.44, 1.97, 15.07], [4.44, 4.51, 15.07], [2.96, 0.0, 16.34], [2.96, 3.24, 17.05], [2.96, 0.0, 18.32], [4.44, 3.24, 18.32], [4.44, 5.22, 18.32], [4.44, 1.27, 18.32], [2.96, 3.24, 19.59], [2.96, 0.0, 20.29], [2.95, 3.32, 21.6], [4.42, 0.08, 21.47], [4.44, 1.97, 21.58], [4.43, 4.55, 21.57], [2.95, 0.0, 22.83], [2.95, 3.27, 23.53], [2.93, 12.96, 24.71], [4.36, 3.25, 24.88], [4.43, 5.27, 24.97], [4.46, 1.24, 24.83], [2.95, 3.2, 26.05], [2.97, 6.48, 7.31], [2.96, 9.73, 8.77], [4.45, 6.49, 8.37], [4.44, 8.51, 8.44], [4.44, 10.95, 8.45], [2.96, 6.49, 9.85], [2.96, 9.73, 10.56], [2.97, 6.49, 11.7], [4.44, 9.73, 11.92], [4.44, 11.67, 11.81], [4.44, 7.79, 11.81], [2.96, 9.73, 13.1], [2.96, 6.49, 13.8], [2.96, 9.73, 15.07], [4.44, 6.49, 15.07], [4.44, 8.46, 15.07], [4.44, 11.0, 15.07], [2.96, 6.49, 16.34], [2.96, 9.73, 17.05], [2.96, 6.49, 18.32], [4.44, 9.73, 18.32], [4.44, 11.71, 18.32], [4.44, 7.76, 18.32], [2.96, 9.73, 19.59], [2.96, 6.49, 20.29], [2.94, 9.81, 21.6], [4.43, 6.57, 21.45], [4.43, 8.44, 21.56], [4.43, 11.02, 21.58], [2.95, 6.49, 22.84], [2.94, 9.71, 23.52], [2.94, 6.48, 24.62], [4.36, 9.71, 24.88], [4.46, 11.73, 24.82], [4.42, 7.7, 24.96], [2.95, 9.77, 26.04], [2.51, 9.44, 52.71], [0.56, 7.94, 53.17], [2.14, 6.19, 51.91], [0.93, 3.85, 51.64], [4.34, 10.72, 51.53], [2.29, 2.26, 50.57], [5.6, 8.7, 51.12], [4.31, 6.72, 50.46], [1.36, 0.14, 50.77], [5.51, 4.75, 49.87], [2.66, 11.25, 49.87], [4.16, 2.8, 49.35], [1.17, 9.4, 49.37], [5.65, 0.67, 48.66], [2.57, 7.3, 48.54], [0.89, 5.31, 47.95], [3.87, 11.8, 47.92], [2.58, 3.37, 47.3], [5.54, 9.85, 47.3], [1.16, 1.25, 46.46], [4.12, 7.74, 46.46], [2.6, 12.35, 46.01], [5.56, 5.87, 46.01], [4.35, 3.88, 45.38], [1.39, 10.37, 45.38], [5.56, 1.89, 44.75], [2.6, 8.38, 44.75], [4.12, 0.02, 44.3], [1.16, 6.5, 44.3], [5.54, 10.88, 43.46], [2.58, 4.39, 43.46], [0.91, 2.41, 42.82], [3.86, 8.9, 42.82], [2.58, 0.43, 42.18], [5.54, 6.92, 42.18], [1.16, 11.3, 41.34], [4.12, 4.81, 41.34], [2.6, 9.42, 40.89], [5.56, 2.93, 40.89], [4.35, 0.95, 40.26], [1.39, 7.43, 40.26], [5.56, 11.94, 39.63], [2.6, 5.45, 39.63], [4.12, 10.06, 39.17], [1.16, 3.57, 39.17], [5.54, 7.95, 38.34], [2.58, 1.46, 38.34], [0.91, 12.45, 37.7], [3.86, 5.97, 37.7], [2.58, 10.48, 37.05], [5.54, 3.99, 37.05], [1.16, 8.36, 36.22], [4.12, 1.88, 36.22], [2.6, 6.49, 35.76], [5.56, 0.0, 35.76], [4.35, 10.99, 35.14], [1.39, 4.5, 35.14], [5.56, 9.0, 34.51], [2.6, 2.52, 34.51], [4.12, 7.13, 34.05], [1.16, 0.64, 34.05], [5.54, 5.01, 33.22], [2.58, 11.5, 33.22], [0.91, 9.55, 32.62], [3.84, 3.07, 32.56], [2.68, 7.71, 31.82], [5.59, 1.15, 31.89], [1.22, 5.56, 31.15], [4.16, 12.01, 31.21], [2.57, 3.61, 30.6], [5.61, 10.14, 30.69], [4.34, 8.26, 29.76], [1.32, 1.7, 29.9], [5.25, 6.12, 29.97], [2.63, 12.64, 29.48], [3.91, 4.55, 28.87], [1.45, 10.59, 29.16], [5.24, 2.32, 28.12], [3.7, 0.23, 27.49], [5.46, 11.36, 27.6]], "relaxed_positions_A": [[0.01, 12.97, 7.31], [0.0, 3.24, 8.77], [1.5, 0.0, 8.37], [1.48, 2.03, 8.44], [1.48, 4.46, 8.45], [0.0, 0.0, 9.85], [0.0, 3.24, 10.56], [0.01, 12.97, 11.7], [1.48, 3.24, 11.92], [1.48, 5.19, 11.81], [1.48, 1.3, 11.81], [0.0, 3.24, 13.1], [0.0, 0.0, 13.8], [0.0, 3.24, 15.07], [1.48, 0.0, 15.07], [1.48, 1.97, 15.07], [1.48, 4.51, 15.07], [0.0, 0.0, 16.34], [0.0, 3.24, 17.05], [0.0, 0.0, 18.32], [1.48, 3.24, 18.32], [1.48, 5.22, 18.32], [1.48, 1.27, 18.32], [0.0, 3.24, 19.59], [0.0, 0.0, 20.29], [5.9, 3.28, 21.66], [1.48, 0.06, 21.48], [1.48, 1.97, 21.57], [1.48, 4.55, 21.56], [0.01, 12.97, 22.8], [0.01, 3.3, 23.53], [5.87, 0.01, 24.58], [1.46, 3.25, 25.0], [1.47, 5.27, 24.99], [1.45, 1.24, 24.91], [5.88, 3.19, 26.09], [0.01, 6.48, 7.31], [0.0, 9.73, 8.77], [1.5, 6.49, 8.37], [1.48, 8.51, 8.44], [1.48, 10.95, 8.45], [0.0, 6.49, 9.85], [0.0, 9.73, 10.56], [0.01, 6.49, 11.7], [1.48, 9.73, 11.92], [1.48, 11.67, 11.81], [1.48, 7.79, 11.81], [0.0, 9.73, 13.1], [0.0, 6.49, 13.8], [0.0, 9.73, 15.07], [1.48, 6.49, 15.07], [1.48, 8.46, 15.07], [1.48, 11.0, 15.07], [0.0, 6.49, 16.34], [0.0, 9.73, 17.05], [0.0, 6.49, 18.32], [1.48, 9.73, 18.32], [1.48, 11.71, 18.32], [1.48, 7.76, 18.32], [0.0, 9.73, 19.59], [0.0, 6.49, 20.29], [5.91, 9.77, 21.65], [1.48, 6.54, 21.48], [1.48, 8.43, 21.54], [1.48, 11.01, 21.56], [5.92, 6.49, 22.84], [0.02, 9.69, 23.51], [5.9, 6.49, 24.64], [1.47, 9.72, 24.98], [1.45, 11.75, 24.97], [1.47, 7.7, 24.99], [5.87, 9.77, 26.05], [2.97, 12.97, 7.31], [2.96, 3.24, 8.77], [4.45, 0.0, 8.37], [4.44, 2.03, 8.44], [4.44, 4.46, 8.45], [2.96, 0.0, 9.85], [2.96, 3.24, 10.56], [2.97, 12.97, 11.7], [4.44, 3.24, 11.92], [4.44, 5.19, 11.81], [4.44, 1.3, 11.81], [2.96, 3.24, 13.1], [2.96, 0.0, 13.8], [2.96, 3.24, 15.07], [4.44, 0.0, 15.07], [4.44, 1.97, 15.07], [4.44, 4.51, 15.07], [2.96, 0.0, 16.34], [2.96, 3.24, 17.05], [2.96, 0.0, 18.32], [4.44, 3.24, 18.32], [4.44, 5.22, 18.32], [4.44, 1.27, 18.32], [2.96, 3.24, 19.59], [2.96, 0.0, 20.29], [2.94, 3.29, 21.64], [4.39, 0.05, 21.53], [4.44, 1.97, 21.58], [4.43, 4.55, 21.56], [2.95, 0.01, 22.84], [2.95, 3.29, 23.53], [2.9, 12.98, 24.81], [4.4, 3.24, 24.92], [4.43, 5.27, 24.97], [4.47, 1.26, 24.8], [2.96, 3.21, 26.05], [2.97, 6.48, 7.31], [2.96, 9.73, 8.77], [4.45, 6.49, 8.37], [4.44, 8.51, 8.44], [4.44, 10.95, 8.45], [2.96, 6.49, 9.85], [2.96, 9.73, 10.56], [2.97, 6.49, 11.7], [4.44, 9.73, 11.92], [4.44, 11.67, 11.81], [4.44, 7.79, 11.81], [2.96, 9.73, 13.1], [2.96, 6.49, 13.8], [2.96, 9.73, 15.07], [4.44, 6.49, 15.07], [4.44, 8.46, 15.07], [4.44, 11.0, 15.07], [2.96, 6.49, 16.34], [2.96, 9.73, 17.05], [2.96, 6.49, 18.32], [4.44, 9.73, 18.32], [4.44, 11.71, 18.32], [4.44, 7.76, 18.32], [2.96, 9.73, 19.59], [2.96, 6.49, 20.29], [2.95, 9.78, 21.62], [4.43, 6.54, 21.48], [4.43, 8.43, 21.56], [4.43, 11.01, 21.58], [2.95, 6.49, 22.85], [2.93, 9.7, 23.52], [2.95, 6.48, 24.65], [4.39, 9.73, 24.9], [4.46, 11.72, 24.8], [4.43, 7.7, 24.96], [2.96, 9.76, 26.04], [2.52, 9.45, 52.71], [0.58, 7.94, 53.16], [2.15, 6.2, 51.9], [0.94, 3.86, 51.63], [4.35, 10.73, 51.53], [2.3, 2.27, 50.56], [5.61, 8.71, 51.12], [4.32, 6.73, 50.46], [1.38, 0.15, 50.77], [5.52, 4.76, 49.87], [2.68, 11.26, 49.87], [4.18, 2.81, 49.35], [1.18, 9.41, 49.36], [5.66, 0.68, 48.66], [2.58, 7.31, 48.54], [0.9, 5.32, 47.94], [3.89, 11.81, 47.92], [2.59, 3.38, 47.29], [5.55, 9.86, 47.29], [1.17, 1.26, 46.46], [4.13, 7.75, 46.46], [2.61, 12.36, 46.0], [5.57, 5.88, 46.0], [4.36, 3.89, 45.37], [1.4, 10.38, 45.37], [5.57, 1.9, 44.75], [2.61, 8.39, 44.75], [4.13, 0.03, 44.29], [1.17, 6.51, 44.29], [5.55, 10.89, 43.45], [2.59, 4.4, 43.45], [0.92, 2.42, 42.81], [3.88, 8.91, 42.81], [2.59, 0.44, 42.17], [5.55, 6.93, 42.17], [1.17, 11.31, 41.33], [4.13, 4.82, 41.33], [2.61, 9.43, 40.88], [5.57, 2.94, 40.88], [4.36, 0.96, 40.25], [1.4, 7.44, 40.25], [5.57, 11.94, 39.62], [2.61, 5.46, 39.62], [4.13, 10.07, 39.17], [1.17, 3.58, 39.17], [5.55, 7.96, 38.33], [2.59, 1.47, 38.33], [0.92, 12.46, 37.69], [3.88, 5.98, 37.69], [2.59, 10.49, 37.05], [5.55, 4.0, 37.05], [1.17, 8.37, 36.21], [4.13, 1.89, 36.21], [2.61, 6.5, 35.76], [5.57, 0.01, 35.76], [4.36, 11.0, 35.13], [1.4, 4.51, 35.13], [5.57, 9.01, 34.5], [2.61, 2.52, 34.5], [4.13, 7.14, 34.04], [1.17, 0.65, 34.04], [5.55, 5.02, 33.21], [2.59, 11.51, 33.21], [0.94, 9.54, 32.61], [3.86, 3.07, 32.55], [2.71, 7.71, 31.83], [5.6, 1.15, 31.91], [1.26, 5.54, 31.14], [4.18, 12.02, 31.17], [2.59, 3.6, 30.61], [5.63, 10.12, 30.69], [4.36, 8.25, 29.76], [1.33, 1.69, 29.91], [5.27, 6.11, 30.01], [2.62, 12.63, 29.47], [3.9, 4.57, 28.87], [1.47, 10.56, 29.14], [5.24, 2.34, 28.22], [3.7, 0.24, 27.47], [5.46, 11.38, 27.69]], "largest_force_eV_per_A": 0.055}, "notes_on_the_results": {"warnings": ["CdSiAs₂'s bare levels, and so the dipole, are those of its partly filled plane, and may be far from a real surface's. So may the line-up, where the crystals hardly bond.", "Alone, the slab of CdSiAs₂ has rearranged, moving an atom of Cd by 1.2 Å, much as in the joined cell. Its bare levels are that slab's, and the work is measured against it."]}, "run_times": ["structure search with the learned potential PET-MAD and D3 (224 atoms): 671 s on 16 vCPUs (AMD EPYC).", "r²SCAN+rVV10 potentials and edges of a bulk crystal in our DFT code, 2 runs (6 to 8 atoms): 4 to 9 s each on 16 vCPUs (AMD EPYC, Intel Xeon).", "HSE06 band edges of a bulk crystal in our DFT code, 2 runs (6 to 8 atoms): 6 to 12 s each on 16 vCPUs (AMD EPYC).", "r²SCAN+rVV10 relaxation of a slab in our DFT code, 3 runs (80 to 224 atoms): 136 to 1,452 s each on 16 vCPUs (AMD EPYC, Intel Xeon).", "r²SCAN+rVV10 single point of a slab in our DFT code, 3 runs (80 to 224 atoms): 59 to 933 s each on 16 vCPUs (AMD EPYC, Intel Xeon)."]}